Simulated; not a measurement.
{"series": "Thermal ALD from Ir(MeCp)(cod) and H2", "what_changes": "the film or its face", "about": "These values are gathered from the members' own records, and the series may have further members that aren't given here. A pair of members is compared in the methods that have both. The methods disagree on it if two put it in opposite orders, each by more than any stated margin, and it's otherwise too close to tell if one is within that margin. Signs are counted likewise. A percentage is null where the mean size is within the margin. Agreement between methods doesn't show that they're right.", "quantities": [{"quantity": "the lowest temperature at which the film grows, limited or not, in K", "methods_and_checks": ["Our own mean-field simulations of thermal ALD on one face of the film, every 25 °C from 50 to 650 °C, with rate constants from plane-wave DFT: rev-vdW-DF2's structures and vibrations, and each functional's single points. Doses are 10 Pa of the precursor for 2 s and 100 Pa of each co-reactant for 10 s. optB88-vdW is close kin to rev-vdW-DF2, and RPBE has no dispersion, which can give a molecule a false barrier to landing. The model has only the film's own surface and buries free carbon only where a quantity says so, so it can miss the decomposition that ends a real window. It assumes that by-products never return, so that an uphill cycle can run, that a dose of Si or B limits itself, and that just one layer of a compound film can react in a cycle, and mixes freely. It also assumes that H and a co-reactant's own species don't crowd the precursor's, though in DFT's layers they do. Many windows rest on that, so a note gives rev-vdW-DF2's value with shared crowding where it differs. Each cycle has its own list of steps, whose choice can change a carbon-bearing precursor's growth hundreds of times, and decide whether there is any. A full layer can jam, since a step's products need their whole size in it, which can give a false lack of growth. Growth can be very sensitive to those sizes: making one residue 7% smaller cut one cycle's a hundredfold, and giving fragments that differ only in H their own sizes, in place of one, moved some onsets by over 200 K, in several functionals alike. Growth counts as the film's where it's near its composition, the precursor doesn't go on depositing with its residues, and no one foreign solid stays favoured, with over one atom a nm² of its foreign elements on the face, through all the doses (in unlimited growth, the precursor's) of the last cycle, or of most of the last ones where they swing. One usually is after some dose, so a real film may be impure. Growth doesn't count as self-limited where a longer dose of the precursor, or of a co-reactant with Al or Zn, was found to raise the deposit steeply, to several layers. All four functionals put every checked deposition from a halide, a carbonyl or RuO4 too far uphill, by about half of its enthalpy's mean size, so a lack of growth, or etching, may be false even where they agree. This model missed our pass mark against published processes (70% of each outcome right, and temperatures within 50 K, better than guessing their median and 75% in order). So did an earlier version, whose cases guided its changes. It ran at its own doses, on flat faces, and is fitted to no case, but wasn't built blind to any. Growth counted, self-limited or not, at any temperature that the paper tried, unless one foreign solid stayed favoured. The figures are rev-vdW-DF2's. Its new cases are too few for a pass. Of 6 processes that grew the metal, it grew it in 3, but all of those are just old cases with one more dose. In 6 that grew an oxide or a nitride, it grew no metal, but nothing else either. For 7 precursors, its temperatures of decomposition were a mean 219 K from the published ones (42% of the absolute temperature; +162 K with its sign), or 120 K (23%; +40 K) if their carbon can become graphite, against 85 K for guessing their median. Many of the published ones are only upper bounds, and one is disputed. On the old cases, which are no test of the changes, it grew the metal in 19 of the 24 that did (RPBE in 4, and rev-vdW-DF2 in 2 if every adsorbate crowds every other), and wrongly in 3 of the 11 that didn't. It was off by 78 K (16%; +58 K) in 18 lowest reported temperatures of growth, against 47 K for guessing, and by 267 K (50%; +255 K) in 8 of decomposition, or 126 K (24%; +37 K) with graphite, against 86 K. Temperatures outside 50 to 650 °C count as those ends, and without graphite 9 of the 15 precursors didn't decompose below 650 °C. Most of the processes that grew the metal burn the ligands of Ru, Rh or Ir, and none confirms the model's growth from a chloride, or of a silicide or an aluminide. The model also missed our pass mark on published processes for Co, Cu, Ni, Pt, W and four nitrides, with no silicide or aluminide among them. They were listed beforehand, but the model was then changed after runs on closely related cycles, and a few weren't calculated. In rev-vdW-DF2 it grew the metal in 13 of 15 that did (7 if every adsorbate crowds every other, and 4 in RPBE), though two of those were only a Cu precursor's own decomposition. The count stayed at 13 until more of nitrogen's steps were added, which made it 14, but that came after these results had been seen, so the gain is no test. It grew the metal in just 2 of 12 more that had been set aside as poorer tests. It grew a conducting nitride in 2 of 10 that did, and only from 450 °C. Of 28 that gave an oxide, another nitride or nothing, it wrongly grew the conductor in 11 (4 with that crowding), and nothing in 14. With O₂ or O₃ as the only co-reactant, all 12 processes of Co, Cu, Ni and W really gave oxides, but it gave the metal in 7. It was off by a mean 122 K (23% of the absolute temperature; +89 K with its sign) in 11 lowest reported temperatures of growth, most of all on the nitrides, against 79 K for guessing their median. In 11 temperatures of decomposition, many only bounds and none on Cu or Ni, it was off by 264 K (51%; +264 K), or 135 K (26%; +84 K) with graphite, against 66 K. Those figures count as 650 °C the 2 that didn't grow below that, and the 7 that didn't decompose (1 with graphite)."], "members": [{"member": "Ir(100)", "note": "None up to 923 K in RPBE. With shared crowding, 623 K. At 350 °C rev-vdW-DF2 favours solid C after Ir(MeCp)(cod), by 0.96 eV an atom. The model keeps such atoms on top, for another dose to remove, so a real film may be less pure, or that solid. The precursor's carbon has no sink in the model's main runs, so any that stays shuts the face, and limits the growth by assumption. A lack of deposition by the precursor alone, or a window's upper end, is therefore no sign that it's stable. In the other limit, if its carbon can also become graphite with no barrier, which may be too easy, the precursor alone first goes on depositing at 325 °C in rev-vdW-DF2. Only bare C atoms and chains become graphite, so any other fragments can jam the face, and delay that by over 100 K.", "rev-vdW-DF2": 548.0, "r²SCAN+rVV10": 548.0, "optB88-vdW": 523.0}, {"member": "Ir(111)", "note": "None up to 923 K in rev-vdW-DF2 and RPBE. The cycles already deposit from 648 K in rev-vdW-DF2 (solid C) and 648 K in optB88-vdW (solid C), and only the favouring of that solid keeps this from counting. How much of it would form wasn't calculated. The precursor's carbon has no sink in the model's main runs, so any that stays shuts the face, and limits the growth by assumption. A lack of deposition by the precursor alone, or a window's upper end, is therefore no sign that it's stable. In the other limit, if its carbon can also become graphite with no barrier, which may be too easy, the precursor alone first goes on depositing at 400 °C in rev-vdW-DF2. Only bare C atoms and chains become graphite, so any other fragments can jam the face, and delay that by over 100 K.", "r²SCAN+rVV10": 598.0, "optB88-vdW": 923.0}, {"member": "Ir(211)", "note": "With shared crowding, 798 K. The cycles already deposit from 648 K in rev-vdW-DF2 (solid C) and 623 K in optB88-vdW (solid C), and only the favouring of that solid keeps this from counting. How much of it would form wasn't calculated. At 400 °C rev-vdW-DF2 favours solid C after Ir(MeCp)(cod), by 1.10 eV an atom. The model keeps such atoms on top, for another dose to remove, so a real film may be less pure, or that solid. In the model all sites are alike, and each fragment and top has the best place that was found, so on this face every site can act as the step's edge, and the terraces have no paths of their own. As the precursor lands, a ligand already lets go of much of its hold on the metal, so its binding includes that, and its first barriers aren't those of the whole molecule. Whether a search finds such a form is partly chance, and can make similar precursors' binding differ by over 2 eV. The precursor's carbon has no sink in the model's main runs, so any that stays shuts the face, and limits the growth by assumption. A lack of deposition by the precursor alone, or a window's upper end, is therefore no sign that it's stable. In the other limit, if its carbon can also become graphite with no barrier, which may be too easy, the precursor alone first goes on depositing at 375 °C in rev-vdW-DF2. Only bare C atoms and chains become graphite, so any other fragments can jam the face, and delay that by over 100 K. At 350 to 375 °C in rev-vdW-DF2; 400 to 425 °C in r²SCAN+rVV10; 325 to 350 °C in optB88-vdW the cycles don't settle, but swing, and their mean is given. Such swings need the model's uniform layer, and may not be real.", "rev-vdW-DF2": 673.0, "r²SCAN+rVV10": 698.0, "optB88-vdW": 648.0, "RPBE": 523.0}], "agreement": {"margin": 25.0, "all methods but RPBE": {"on_each_member's_sign": {"agree": 3, "disagree": 0}, "on_each_pair's_order": {"agree": 2, "disagree": 1}}, "all methods": {"on_each_member's_sign": {"agree": 3, "disagree": 0}, "on_each_pair's_order": {"agree": 2, "disagree": 1}}, "optB88-vdW against r²SCAN+rVV10": {"on_each_member's_sign": {"agree": 3, "disagree": 0}, "on_each_pair's_order": {"agree": 2, "disagree": 1}, "mean_difference": 83.3, "mean_absolute_difference_as_percent_of_the_mean_size": 21.7, "mean_absolute_difference_in_changes_between_members_as_percent_of_their_mean_size": 250.0}, "rev-vdW-DF2 against r²SCAN+rVV10": {"on_each_member's_sign": {"agree": 2, "disagree": 0}, "on_each_pair's_order": {"agree": 1, "disagree": 0}, "mean_difference": -12.5, "mean_absolute_difference_as_percent_of_the_mean_size": 2.0, "mean_absolute_difference_in_changes_between_members_as_percent_of_their_mean_size": 16.7}}}, {"quantity": "the lowest temperature at which one dose of the precursor by itself leaves a C atom a nm² in broken ligands, in K", "methods_and_checks": ["Our own mean-field simulations of thermal ALD on one face of the film, every 25 °C from 50 to 650 °C, with rate constants from plane-wave DFT: rev-vdW-DF2's structures and vibrations, and each functional's single points. Doses are 10 Pa of the precursor for 2 s and 100 Pa of each co-reactant for 10 s. optB88-vdW is close kin to rev-vdW-DF2, and RPBE has no dispersion, which can give a molecule a false barrier to landing. The model has only the film's own surface and buries free carbon only where a quantity says so, so it can miss the decomposition that ends a real window. It assumes that by-products never return, so that an uphill cycle can run, that a dose of Si or B limits itself, and that just one layer of a compound film can react in a cycle, and mixes freely. It also assumes that H and a co-reactant's own species don't crowd the precursor's, though in DFT's layers they do. Many windows rest on that, so a note gives rev-vdW-DF2's value with shared crowding where it differs. Each cycle has its own list of steps, whose choice can change a carbon-bearing precursor's growth hundreds of times, and decide whether there is any. A full layer can jam, since a step's products need their whole size in it, which can give a false lack of growth. Growth can be very sensitive to those sizes: making one residue 7% smaller cut one cycle's a hundredfold, and giving fragments that differ only in H their own sizes, in place of one, moved some onsets by over 200 K, in several functionals alike. Growth counts as the film's where it's near its composition, the precursor doesn't go on depositing with its residues, and no one foreign solid stays favoured, with over one atom a nm² of its foreign elements on the face, through all the doses (in unlimited growth, the precursor's) of the last cycle, or of most of the last ones where they swing. One usually is after some dose, so a real film may be impure. Growth doesn't count as self-limited where a longer dose of the precursor, or of a co-reactant with Al or Zn, was found to raise the deposit steeply, to several layers. All four functionals put every checked deposition from a halide, a carbonyl or RuO4 too far uphill, by about half of its enthalpy's mean size, so a lack of growth, or etching, may be false even where they agree. This model missed our pass mark against published processes (70% of each outcome right, and temperatures within 50 K, better than guessing their median and 75% in order). So did an earlier version, whose cases guided its changes. It ran at its own doses, on flat faces, and is fitted to no case, but wasn't built blind to any. Growth counted, self-limited or not, at any temperature that the paper tried, unless one foreign solid stayed favoured. The figures are rev-vdW-DF2's. Its new cases are too few for a pass. Of 6 processes that grew the metal, it grew it in 3, but all of those are just old cases with one more dose. In 6 that grew an oxide or a nitride, it grew no metal, but nothing else either. For 7 precursors, its temperatures of decomposition were a mean 219 K from the published ones (42% of the absolute temperature; +162 K with its sign), or 120 K (23%; +40 K) if their carbon can become graphite, against 85 K for guessing their median. Many of the published ones are only upper bounds, and one is disputed. On the old cases, which are no test of the changes, it grew the metal in 19 of the 24 that did (RPBE in 4, and rev-vdW-DF2 in 2 if every adsorbate crowds every other), and wrongly in 3 of the 11 that didn't. It was off by 78 K (16%; +58 K) in 18 lowest reported temperatures of growth, against 47 K for guessing, and by 267 K (50%; +255 K) in 8 of decomposition, or 126 K (24%; +37 K) with graphite, against 86 K. Temperatures outside 50 to 650 °C count as those ends, and without graphite 9 of the 15 precursors didn't decompose below 650 °C. Most of the processes that grew the metal burn the ligands of Ru, Rh or Ir, and none confirms the model's growth from a chloride, or of a silicide or an aluminide. The model also missed our pass mark on published processes for Co, Cu, Ni, Pt, W and four nitrides, with no silicide or aluminide among them. They were listed beforehand, but the model was then changed after runs on closely related cycles, and a few weren't calculated. In rev-vdW-DF2 it grew the metal in 13 of 15 that did (7 if every adsorbate crowds every other, and 4 in RPBE), though two of those were only a Cu precursor's own decomposition. The count stayed at 13 until more of nitrogen's steps were added, which made it 14, but that came after these results had been seen, so the gain is no test. It grew the metal in just 2 of 12 more that had been set aside as poorer tests. It grew a conducting nitride in 2 of 10 that did, and only from 450 °C. Of 28 that gave an oxide, another nitride or nothing, it wrongly grew the conductor in 11 (4 with that crowding), and nothing in 14. With O₂ or O₃ as the only co-reactant, all 12 processes of Co, Cu, Ni and W really gave oxides, but it gave the metal in 7. It was off by a mean 122 K (23% of the absolute temperature; +89 K with its sign) in 11 lowest reported temperatures of growth, most of all on the nitrides, against 79 K for guessing their median. In 11 temperatures of decomposition, many only bounds and none on Cu or Ni, it was off by 264 K (51%; +264 K), or 135 K (26%; +84 K) with graphite, against 66 K. Those figures count as 650 °C the 2 that didn't grow below that, and the 7 that didn't decompose (1 with graphite)."], "members": [{"member": "Ir(100)", "note": "None up to 923 K in RPBE. Perhaps lower in rev-vdW-DF2, r²SCAN+rVV10 and optB88-vdW. The precursor's carbon has no sink in the model's main runs, so any that stays shuts the face, and limits the growth by assumption. A lack of deposition by the precursor alone, or a window's upper end, is therefore no sign that it's stable. In the other limit, if its carbon can also become graphite with no barrier, which may be too easy, the precursor alone first goes on depositing at 325 °C in rev-vdW-DF2. Only bare C atoms and chains become graphite, so any other fragments can jam the face, and delay that by over 100 K.", "rev-vdW-DF2": 323.0, "r²SCAN+rVV10": 323.0, "optB88-vdW": 323.0}, {"member": "Ir(111)", "note": "None up to 923 K in RPBE. Perhaps lower in rev-vdW-DF2, r²SCAN+rVV10 and optB88-vdW. The precursor's carbon has no sink in the model's main runs, so any that stays shuts the face, and limits the growth by assumption. A lack of deposition by the precursor alone, or a window's upper end, is therefore no sign that it's stable. In the other limit, if its carbon can also become graphite with no barrier, which may be too easy, the precursor alone first goes on depositing at 400 °C in rev-vdW-DF2. Only bare C atoms and chains become graphite, so any other fragments can jam the face, and delay that by over 100 K.", "rev-vdW-DF2": 323.0, "r²SCAN+rVV10": 323.0, "optB88-vdW": 323.0}, {"member": "Ir(211)", "note": "Perhaps lower in rev-vdW-DF2, r²SCAN+rVV10, optB88-vdW and RPBE. In the model all sites are alike, and each fragment and top has the best place that was found, so on this face every site can act as the step's edge, and the terraces have no paths of their own. As the precursor lands, a ligand already lets go of much of its hold on the metal, so its binding includes that, and its first barriers aren't those of the whole molecule. Whether a search finds such a form is partly chance, and can make similar precursors' binding differ by over 2 eV. The precursor's carbon has no sink in the model's main runs, so any that stays shuts the face, and limits the growth by assumption. A lack of deposition by the precursor alone, or a window's upper end, is therefore no sign that it's stable. In the other limit, if its carbon can also become graphite with no barrier, which may be too easy, the precursor alone first goes on depositing at 375 °C in rev-vdW-DF2. Only bare C atoms and chains become graphite, so any other fragments can jam the face, and delay that by over 100 K.", "rev-vdW-DF2": 323.0, "r²SCAN+rVV10": 323.0, "optB88-vdW": 323.0, "RPBE": 323.0}], "agreement": {"margin": 25.0, "all methods but RPBE": {"on_each_member's_sign": {"agree": 3, "disagree": 0}, "on_each_pair's_order": {"agree": 0, "disagree": 0, "too_close_to_tell": 3}}, "all methods": {"on_each_member's_sign": {"agree": 3, "disagree": 0}, "on_each_pair's_order": {"agree": 0, "disagree": 0, "too_close_to_tell": 3}}, "r²SCAN+rVV10 against rev-vdW-DF2": {"on_each_member's_sign": {"agree": 3, "disagree": 0}, "on_each_pair's_order": {"agree": 0, "disagree": 0, "too_close_to_tell": 3}, "mean_difference": 0.0, "mean_absolute_difference_as_percent_of_the_mean_size": 0.0, "mean_absolute_difference_in_changes_between_members_as_percent_of_their_mean_size": null}, "optB88-vdW against rev-vdW-DF2": {"on_each_member's_sign": {"agree": 3, "disagree": 0}, "on_each_pair's_order": {"agree": 0, "disagree": 0, "too_close_to_tell": 3}, "mean_difference": 0.0, "mean_absolute_difference_as_percent_of_the_mean_size": 0.0, "mean_absolute_difference_in_changes_between_members_as_percent_of_their_mean_size": null}}}, {"quantity": "the lowest temperature at which the precursor by itself goes on depositing if its carbon can also become graphite with no barrier, in K", "methods_and_checks": ["Our own mean-field simulations of thermal ALD on one face of the film, every 25 °C from 50 to 650 °C, with rate constants from plane-wave DFT: rev-vdW-DF2's structures and vibrations, and each functional's single points. Doses are 10 Pa of the precursor for 2 s and 100 Pa of each co-reactant for 10 s. optB88-vdW is close kin to rev-vdW-DF2, and RPBE has no dispersion, which can give a molecule a false barrier to landing. The model has only the film's own surface and buries free carbon only where a quantity says so, so it can miss the decomposition that ends a real window. It assumes that by-products never return, so that an uphill cycle can run, that a dose of Si or B limits itself, and that just one layer of a compound film can react in a cycle, and mixes freely. It also assumes that H and a co-reactant's own species don't crowd the precursor's, though in DFT's layers they do. Many windows rest on that, so a note gives rev-vdW-DF2's value with shared crowding where it differs. Each cycle has its own list of steps, whose choice can change a carbon-bearing precursor's growth hundreds of times, and decide whether there is any. A full layer can jam, since a step's products need their whole size in it, which can give a false lack of growth. Growth can be very sensitive to those sizes: making one residue 7% smaller cut one cycle's a hundredfold, and giving fragments that differ only in H their own sizes, in place of one, moved some onsets by over 200 K, in several functionals alike. Growth counts as the film's where it's near its composition, the precursor doesn't go on depositing with its residues, and no one foreign solid stays favoured, with over one atom a nm² of its foreign elements on the face, through all the doses (in unlimited growth, the precursor's) of the last cycle, or of most of the last ones where they swing. One usually is after some dose, so a real film may be impure. Growth doesn't count as self-limited where a longer dose of the precursor, or of a co-reactant with Al or Zn, was found to raise the deposit steeply, to several layers. All four functionals put every checked deposition from a halide, a carbonyl or RuO4 too far uphill, by about half of its enthalpy's mean size, so a lack of growth, or etching, may be false even where they agree. This model missed our pass mark against published processes (70% of each outcome right, and temperatures within 50 K, better than guessing their median and 75% in order). So did an earlier version, whose cases guided its changes. It ran at its own doses, on flat faces, and is fitted to no case, but wasn't built blind to any. Growth counted, self-limited or not, at any temperature that the paper tried, unless one foreign solid stayed favoured. The figures are rev-vdW-DF2's. Its new cases are too few for a pass. Of 6 processes that grew the metal, it grew it in 3, but all of those are just old cases with one more dose. In 6 that grew an oxide or a nitride, it grew no metal, but nothing else either. For 7 precursors, its temperatures of decomposition were a mean 219 K from the published ones (42% of the absolute temperature; +162 K with its sign), or 120 K (23%; +40 K) if their carbon can become graphite, against 85 K for guessing their median. Many of the published ones are only upper bounds, and one is disputed. On the old cases, which are no test of the changes, it grew the metal in 19 of the 24 that did (RPBE in 4, and rev-vdW-DF2 in 2 if every adsorbate crowds every other), and wrongly in 3 of the 11 that didn't. It was off by 78 K (16%; +58 K) in 18 lowest reported temperatures of growth, against 47 K for guessing, and by 267 K (50%; +255 K) in 8 of decomposition, or 126 K (24%; +37 K) with graphite, against 86 K. Temperatures outside 50 to 650 °C count as those ends, and without graphite 9 of the 15 precursors didn't decompose below 650 °C. Most of the processes that grew the metal burn the ligands of Ru, Rh or Ir, and none confirms the model's growth from a chloride, or of a silicide or an aluminide. The model also missed our pass mark on published processes for Co, Cu, Ni, Pt, W and four nitrides, with no silicide or aluminide among them. They were listed beforehand, but the model was then changed after runs on closely related cycles, and a few weren't calculated. In rev-vdW-DF2 it grew the metal in 13 of 15 that did (7 if every adsorbate crowds every other, and 4 in RPBE), though two of those were only a Cu precursor's own decomposition. The count stayed at 13 until more of nitrogen's steps were added, which made it 14, but that came after these results had been seen, so the gain is no test. It grew the metal in just 2 of 12 more that had been set aside as poorer tests. It grew a conducting nitride in 2 of 10 that did, and only from 450 °C. Of 28 that gave an oxide, another nitride or nothing, it wrongly grew the conductor in 11 (4 with that crowding), and nothing in 14. With O₂ or O₃ as the only co-reactant, all 12 processes of Co, Cu, Ni and W really gave oxides, but it gave the metal in 7. It was off by a mean 122 K (23% of the absolute temperature; +89 K with its sign) in 11 lowest reported temperatures of growth, most of all on the nitrides, against 79 K for guessing their median. In 11 temperatures of decomposition, many only bounds and none on Cu or Ni, it was off by 264 K (51%; +264 K), or 135 K (26%; +84 K) with graphite, against 66 K. Those figures count as 650 °C the 2 that didn't grow below that, and the 7 that didn't decompose (1 with graphite)."], "members": [{"member": "Ir(100)", "note": "No temperature can be given in RPBE. The precursor's carbon has no sink in the model's main runs, so any that stays shuts the face, and limits the growth by assumption. A lack of deposition by the precursor alone, or a window's upper end, is therefore no sign that it's stable. In the other limit, if its carbon can also become graphite with no barrier, which may be too easy, the precursor alone first goes on depositing at 325 °C in rev-vdW-DF2. Only bare C atoms and chains become graphite, so any other fragments can jam the face, and delay that by over 100 K.", "rev-vdW-DF2": 598.0, "r²SCAN+rVV10": 623.0, "optB88-vdW": 598.0}, {"member": "Ir(111)", "note": "No temperature can be given in RPBE. With shared crowding, 648 K. The precursor's carbon has no sink in the model's main runs, so any that stays shuts the face, and limits the growth by assumption. A lack of deposition by the precursor alone, or a window's upper end, is therefore no sign that it's stable. In the other limit, if its carbon can also become graphite with no barrier, which may be too easy, the precursor alone first goes on depositing at 400 °C in rev-vdW-DF2. Only bare C atoms and chains become graphite, so any other fragments can jam the face, and delay that by over 100 K.", "rev-vdW-DF2": 673.0, "r²SCAN+rVV10": 673.0, "optB88-vdW": 773.0}, {"member": "Ir(211)", "note": "In the model all sites are alike, and each fragment and top has the best place that was found, so on this face every site can act as the step's edge, and the terraces have no paths of their own. As the precursor lands, a ligand already lets go of much of its hold on the metal, so its binding includes that, and its first barriers aren't those of the whole molecule. Whether a search finds such a form is partly chance, and can make similar precursors' binding differ by over 2 eV. The precursor's carbon has no sink in the model's main runs, so any that stays shuts the face, and limits the growth by assumption. A lack of deposition by the precursor alone, or a window's upper end, is therefore no sign that it's stable. In the other limit, if its carbon can also become graphite with no barrier, which may be too easy, the precursor alone first goes on depositing at 375 °C in rev-vdW-DF2. Only bare C atoms and chains become graphite, so any other fragments can jam the face, and delay that by over 100 K.", "rev-vdW-DF2": 648.0, "r²SCAN+rVV10": 673.0, "optB88-vdW": 648.0, "RPBE": 548.0}], "agreement": {"margin": 25.0, "all methods but RPBE": {"on_each_member's_sign": {"agree": 3, "disagree": 0}, "on_each_pair's_order": {"agree": 2, "disagree": 0, "too_close_to_tell": 1}}, "all methods": {"on_each_member's_sign": {"agree": 3, "disagree": 0}, "on_each_pair's_order": {"agree": 2, "disagree": 0, "too_close_to_tell": 1}}, "r²SCAN+rVV10 against rev-vdW-DF2": {"on_each_member's_sign": {"agree": 3, "disagree": 0}, "on_each_pair's_order": {"agree": 2, "disagree": 0, "too_close_to_tell": 1}, "mean_difference": 16.7, "mean_absolute_difference_as_percent_of_the_mean_size": 2.6, "mean_absolute_difference_in_changes_between_members_as_percent_of_their_mean_size": 33.3}, "optB88-vdW against rev-vdW-DF2": {"on_each_member's_sign": {"agree": 3, "disagree": 0}, "on_each_pair's_order": {"agree": 2, "disagree": 0, "too_close_to_tell": 1}, "mean_difference": 33.3, "mean_absolute_difference_as_percent_of_the_mean_size": 5.2, "mean_absolute_difference_in_changes_between_members_as_percent_of_their_mean_size": 133.3}}}, {"quantity": "the width of the film's window of self-limited growth up to 400 °C, in K (25 for each temperature in it)", "methods_and_checks": ["Our own mean-field simulations of thermal ALD on one face of the film, every 25 °C from 50 to 650 °C, with rate constants from plane-wave DFT: rev-vdW-DF2's structures and vibrations, and each functional's single points. Doses are 10 Pa of the precursor for 2 s and 100 Pa of each co-reactant for 10 s. optB88-vdW is close kin to rev-vdW-DF2, and RPBE has no dispersion, which can give a molecule a false barrier to landing. The model has only the film's own surface and buries free carbon only where a quantity says so, so it can miss the decomposition that ends a real window. It assumes that by-products never return, so that an uphill cycle can run, that a dose of Si or B limits itself, and that just one layer of a compound film can react in a cycle, and mixes freely. It also assumes that H and a co-reactant's own species don't crowd the precursor's, though in DFT's layers they do. Many windows rest on that, so a note gives rev-vdW-DF2's value with shared crowding where it differs. Each cycle has its own list of steps, whose choice can change a carbon-bearing precursor's growth hundreds of times, and decide whether there is any. A full layer can jam, since a step's products need their whole size in it, which can give a false lack of growth. Growth can be very sensitive to those sizes: making one residue 7% smaller cut one cycle's a hundredfold, and giving fragments that differ only in H their own sizes, in place of one, moved some onsets by over 200 K, in several functionals alike. Growth counts as the film's where it's near its composition, the precursor doesn't go on depositing with its residues, and no one foreign solid stays favoured, with over one atom a nm² of its foreign elements on the face, through all the doses (in unlimited growth, the precursor's) of the last cycle, or of most of the last ones where they swing. One usually is after some dose, so a real film may be impure. Growth doesn't count as self-limited where a longer dose of the precursor, or of a co-reactant with Al or Zn, was found to raise the deposit steeply, to several layers. All four functionals put every checked deposition from a halide, a carbonyl or RuO4 too far uphill, by about half of its enthalpy's mean size, so a lack of growth, or etching, may be false even where they agree. This model missed our pass mark against published processes (70% of each outcome right, and temperatures within 50 K, better than guessing their median and 75% in order). So did an earlier version, whose cases guided its changes. It ran at its own doses, on flat faces, and is fitted to no case, but wasn't built blind to any. Growth counted, self-limited or not, at any temperature that the paper tried, unless one foreign solid stayed favoured. The figures are rev-vdW-DF2's. Its new cases are too few for a pass. Of 6 processes that grew the metal, it grew it in 3, but all of those are just old cases with one more dose. In 6 that grew an oxide or a nitride, it grew no metal, but nothing else either. For 7 precursors, its temperatures of decomposition were a mean 219 K from the published ones (42% of the absolute temperature; +162 K with its sign), or 120 K (23%; +40 K) if their carbon can become graphite, against 85 K for guessing their median. Many of the published ones are only upper bounds, and one is disputed. On the old cases, which are no test of the changes, it grew the metal in 19 of the 24 that did (RPBE in 4, and rev-vdW-DF2 in 2 if every adsorbate crowds every other), and wrongly in 3 of the 11 that didn't. It was off by 78 K (16%; +58 K) in 18 lowest reported temperatures of growth, against 47 K for guessing, and by 267 K (50%; +255 K) in 8 of decomposition, or 126 K (24%; +37 K) with graphite, against 86 K. Temperatures outside 50 to 650 °C count as those ends, and without graphite 9 of the 15 precursors didn't decompose below 650 °C. Most of the processes that grew the metal burn the ligands of Ru, Rh or Ir, and none confirms the model's growth from a chloride, or of a silicide or an aluminide. The model also missed our pass mark on published processes for Co, Cu, Ni, Pt, W and four nitrides, with no silicide or aluminide among them. They were listed beforehand, but the model was then changed after runs on closely related cycles, and a few weren't calculated. In rev-vdW-DF2 it grew the metal in 13 of 15 that did (7 if every adsorbate crowds every other, and 4 in RPBE), though two of those were only a Cu precursor's own decomposition. The count stayed at 13 until more of nitrogen's steps were added, which made it 14, but that came after these results had been seen, so the gain is no test. It grew the metal in just 2 of 12 more that had been set aside as poorer tests. It grew a conducting nitride in 2 of 10 that did, and only from 450 °C. Of 28 that gave an oxide, another nitride or nothing, it wrongly grew the conductor in 11 (4 with that crowding), and nothing in 14. With O₂ or O₃ as the only co-reactant, all 12 processes of Co, Cu, Ni and W really gave oxides, but it gave the metal in 7. It was off by a mean 122 K (23% of the absolute temperature; +89 K with its sign) in 11 lowest reported temperatures of growth, most of all on the nitrides, against 79 K for guessing their median. In 11 temperatures of decomposition, many only bounds and none on Cu or Ni, it was off by 264 K (51%; +264 K), or 135 K (26%; +84 K) with graphite, against 66 K. Those figures count as 650 °C the 2 that didn't grow below that, and the 7 that didn't decompose (1 with graphite)."], "members": [{"member": "Ir(100)", "note": "With shared crowding, 75 K. The precursor's own deposition leaves 50 K of rev-vdW-DF2's window if its carbon can also become graphite with no barrier. At 350 °C rev-vdW-DF2 favours solid C after Ir(MeCp)(cod), by 0.96 eV an atom. The model keeps such atoms on top, for another dose to remove, so a real film may be less pure, or that solid. The precursor's carbon has no sink in the model's main runs, so any that stays shuts the face, and limits the growth by assumption. A lack of deposition by the precursor alone, or a window's upper end, is therefore no sign that it's stable. In the other limit, if its carbon can also become graphite with no barrier, which may be too easy, the precursor alone first goes on depositing at 325 °C in rev-vdW-DF2. Only bare C atoms and chains become graphite, so any other fragments can jam the face, and delay that by over 100 K.", "rev-vdW-DF2": 150.0, "r²SCAN+rVV10": 150.0, "optB88-vdW": 175.0, "RPBE": 0.0}, {"member": "Ir(111)", "note": "The precursor's carbon has no sink in the model's main runs, so any that stays shuts the face, and limits the growth by assumption. A lack of deposition by the precursor alone, or a window's upper end, is therefore no sign that it's stable. In the other limit, if its carbon can also become graphite with no barrier, which may be too easy, the precursor alone first goes on depositing at 400 °C in rev-vdW-DF2. Only bare C atoms and chains become graphite, so any other fragments can jam the face, and delay that by over 100 K.", "rev-vdW-DF2": 0.0, "r²SCAN+rVV10": 100.0, "optB88-vdW": 0.0, "RPBE": 0.0}, {"member": "Ir(211)", "note": "With shared crowding, 0 K. The precursor's own deposition leaves 0 K of rev-vdW-DF2's window if its carbon can also become graphite with no barrier. At 400 °C rev-vdW-DF2 favours solid C after Ir(MeCp)(cod), by 1.10 eV an atom. The model keeps such atoms on top, for another dose to remove, so a real film may be less pure, or that solid. In the model all sites are alike, and each fragment and top has the best place that was found, so on this face every site can act as the step's edge, and the terraces have no paths of their own. As the precursor lands, a ligand already lets go of much of its hold on the metal, so its binding includes that, and its first barriers aren't those of the whole molecule. Whether a search finds such a form is partly chance, and can make similar precursors' binding differ by over 2 eV. The precursor's carbon has no sink in the model's main runs, so any that stays shuts the face, and limits the growth by assumption. A lack of deposition by the precursor alone, or a window's upper end, is therefore no sign that it's stable. In the other limit, if its carbon can also become graphite with no barrier, which may be too easy, the precursor alone first goes on depositing at 375 °C in rev-vdW-DF2. Only bare C atoms and chains become graphite, so any other fragments can jam the face, and delay that by over 100 K. At 350 to 375 °C in rev-vdW-DF2; 400 to 425 °C in r²SCAN+rVV10; 325 to 350 °C in optB88-vdW the cycles don't settle, but swing, and their mean is given. Such swings need the model's uniform layer, and may not be real.", "rev-vdW-DF2": 25.0, "r²SCAN+rVV10": 0.0, "optB88-vdW": 50.0, "RPBE": 175.0}], "agreement": {"margin": 25.0, "all methods but RPBE": {"on_each_member's_sign": {"agree": 1, "disagree": 0, "too_close_to_tell": 2}, "on_each_pair's_order": {"agree": 2, "disagree": 1}}, "all methods": {"on_each_member's_sign": {"agree": 0, "disagree": 0, "too_close_to_tell": 3}, "on_each_pair's_order": {"agree": 0, "disagree": 2, "too_close_to_tell": 1}}, "r²SCAN+rVV10 against rev-vdW-DF2": {"on_each_member's_sign": {"agree": 1, "disagree": 0, "too_close_to_tell": 2}, "on_each_pair's_order": {"agree": 2, "disagree": 0, "too_close_to_tell": 1}, "mean_difference": 25.0, "mean_absolute_difference_as_percent_of_the_mean_size": 71.4, "mean_absolute_difference_in_changes_between_members_as_percent_of_their_mean_size": 83.3}, "optB88-vdW against rev-vdW-DF2": {"on_each_member's_sign": {"agree": 1, "disagree": 0, "too_close_to_tell": 2}, "on_each_pair's_order": {"agree": 2, "disagree": 0, "too_close_to_tell": 1}, "mean_difference": 16.7, "mean_absolute_difference_as_percent_of_the_mean_size": 28.6, "mean_absolute_difference_in_changes_between_members_as_percent_of_their_mean_size": 16.7}, "RPBE against rev-vdW-DF2": {"on_each_member's_sign": {"agree": 0, "disagree": 0, "too_close_to_tell": 3}, "on_each_pair's_order": {"agree": 0, "disagree": 1, "too_close_to_tell": 2}, "mean_difference": 0.0, "mean_absolute_difference_as_percent_of_the_mean_size": 171.4, "mean_absolute_difference_in_changes_between_members_as_percent_of_their_mean_size": 200.0}}}]}